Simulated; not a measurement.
{"formula": "FeTa2S5", "space_group": "Cmcm", "property": "Bader charges", "method": {"name": "r²SCAN+rVV10, with Bader's analysis of the density", "program": "our DFT code", "known_error": "In our tests on over 100 crystals, our DFT code's and VASP's mean charges of an element differed by 0.01 e in the median, and by about 0.3 e at most, in perchlorates, where our DFT code's match a calculation with all the electrons."}, "notes": ["Sites are numbered by element in the order of the structure's list, and are given only where an element's atoms differ by 0.05 e or more.", "A Bader charge is not an oxidation state: in a salt it's usually smaller, and in an alloy it also counts how the atoms share the space.", "Our own script averages the atoms' charges, and gives any maximum of the density on a bond between two like atoms of a non-metal or metalloid to those atoms.", "Electrons between the atoms, as in an electride, count as an atom's unless the density has a maximum there.", "The values leave out spin–orbit coupling.", "The remaining notes are on the crystal's structure and ground state.", "r²SCAN+rVV10 can give a metal moments that are too large, or that the real one lacks, and can choose the wrong order."], "caution": "The crystal's structure or ground state is in some doubt; see the notes after the results.", "structure": {"cell": {"a": 3.374, "b": 12.4, "c": 15.11}, "sites": [["Fe", "4c", 0, 0.1869, 0.25], ["Ta", "8f", 0, 0.281, 0.6055], ["S", "4c", 0, 0.8106, 0.25], ["S", "8f", 0, 0.0802, 0.1328], ["S", "8f", 0, 0.3506, 0.0517]], "relaxed_in": "r²SCAN+rVV10", "starting_structure": "a guess, made by putting other elements into another crystal's structure, and relaxing or resizing it with learned potentials"}, "values": {"mean_charges_e": {"Fe": 0.57, "Ta": 1.99, "S": -0.91}, "charges_of_unlike_sites_e": {"S1": -0.91, "S2": -0.86, "S3": -0.97}, "mean_basin_volumes_Å3": {"Fe": 11.2, "Ta": 12.0, "S": 24.5}}, "ground_state": {"method": "r²SCAN+rVV10", "program": "our DFT code", "energy_above_hull_meV_per_atom": 60, "magnetic_order": "antiferromagnetic"}, "notes_on_the_results": {"notes": ["The remaining notes are on the crystal's structure and ground state.", "The ground state's bands, in r²SCAN+rVV10, touch or overlap only slightly, and that functional can close a real gap."]}, "run_times": {"this_property": ["Our DFT code, r²SCAN+rVV10 single point with Bader charges (32 atoms, 168 k-points, spin-polarised): 1.9 min on 16 vCPUs (AMD EPYC)."]}}